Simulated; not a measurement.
{"material": "P31c Si₃N₄(10-10) on P-4m2 CdZnTe₂(100) [zincblende (110)]", "family": "junctions of semiconductors and insulators", "design": {"substrate": "CdZnTe2", "film": "Si3N4 P31c", "fit": 1}, "method": "One abrupt interface between two stoichiometric slabs in vacuum, at 0 K, with the film strained to the substrate. Indices are on the axes of each space group's standard setting. Each crystal was relaxed beforehand in r²SCAN+rVV10 in VASP. The learned potential PET-MAD ranked its faces and endings, and with D3 chose the arrangement, and but for magnetic metals and some other magnets set the film's thinning and inner displacements and each slab's far face, which DFT holds as they are. r²SCAN+rVV10 in our DFT code (PAW, 480 eV, dipole correction) relaxed up to 6 Å on each side of the interface, and the same atoms of each slab alone, for up to three pairs of endings. The values are those of the pair with the highest work of separation less the cost of its two cuts, which is the potential's less what the bare slabs gain in DFT. Band edges are those of the unstrained bulk crystals in HSE06, plus any spin–orbit shift from r²SCAN in VASP, lined up by the atoms' potentials in each slab's middle, and followed to the interface along any field there.", "check_against_measurements": {"summary": "The valence offsets were compared with published measurements on 103 pairs, whatever face was measured, and the conduction offsets on 40, many of them derived from measured gaps. They were 0.91 and 0.93 eV off (root mean square). Half of the valence offsets were within 0.38 eV, but 19 missed by over 1 eV, and the worst by 3.9 eV. Sorted afterwards, those with a face that is said to be made neutral by a partly filled plane, or with a warning of a field, did no better than predicting no change, and those with a gap of over 6 eV were about 1.2 eV off. The work and the dipole are unchecked. About a fifth of the library was added after this comparison: most of its magnets, ordered alloys and semimetals, every crystal of over 24 atoms, and those with Pr, Nd or a noble gas.", "properties": {"valence offset": {"bar": "missed, with a mean error in a change of 0.92 eV, against a bar of 0.35 and 1.76 for predicting no change", "least_change_taken_as_resolved": "0.95 eV"}, "conduction offset": {"bar": "missed, with a mean error in a change of 0.70 eV, against a bar of 0.35 and 1.42 for predicting no change", "least_change_taken_as_resolved": "0.95 eV"}}}, "warnings": ["Under this face, CdZnTe₂'s ordered cell has planes with unlike shares of Cd and Zn, where a random alloy's are alike. So its bare levels and the values belong to this ordering and ending, and needn't be the alloy's.", "CdZnTe₂ is a small ordered cell, which stands for a crystal whose mixed atoms are usually disordered. Its gap and band edges may differ from a random one's by a few tenths of an eV.", "Only those faces of Si₃N₄ that have small cells were tried, so it may have one of lower energy.", "Nothing tests how far the two crystals would react in time, or whether this interface could be grown. Other faces, endings or oxygen contents can give very different values."], "caution": "Some of these results are doubtful; see the notes after them.", "substrate": {"formula": "CdZnTe2", "space_group": "P-4m2", "lattice_lengths_A": [4.431, 4.431, 6.381], "face": "(100)", "cells_in_the_ending": 1, "outer_planes_before_relaxing": "CdTe, ZnTe at 2.2 Å", "on_the_relaxed_bare_face": "each element's outermost atom lies at a depth of 0.0 Å for Te, 0.7 Å for Cd and 2.3 Å for Zn", "hse06_gap_eV": 1.53, "r2scan_rvv10_gap_without_spin_orbit_coupling_eV": 1.36, "spin_orbit_coupling_included": true, "bare_ionisation_energy_eV": 5.32, "bare_electron_affinity_eV": 3.79}, "film": {"formula": "Si3N4", "space_group": "P31c", "lattice_lengths_A": [7.744, 7.744, 5.614], "face": "(10-10)", "cells_in_the_ending": 1, "outer_planes_before_relaxing": "Si, SiN at 0.7 Å, N₄ at 1.2 Å, Si at 1.7 Å (the cut goes through a plane of Si₂, and leaves it partly filled, with Si)", "on_the_relaxed_bare_face": "each element's outermost atom lies at a depth of 0.0 Å for Si and 0.2 Å for N", "note": "The lattice lengths are the unstrained crystal's, and the bare levels the strained film's.", "hse06_gap_eV": 6.14, "r2scan_rvv10_gap_without_spin_orbit_coupling_eV": 5.31, "spin_orbit_coupling_included": false, "bare_ionisation_energy_eV": 6.52, "bare_electron_affinity_eV": 0.38}, "fit": "2 cells of Si₃N₄(10-10) on 3 of CdZnTe₂(100), with [1-210] along [011], in 84.8 Å² and 228 atoms; the film is strained by +0.5% and −3.0% in the plane and +0.8% along its normal", "values": {"valence_offset_eV": -1.35, "conduction_offset_eV": 3.26, "work_of_separation_J_per_m2": 1.08, "shortest_distance_across_A": 2.17, "interface_dipole_eV": -0.15, "alignment": "straddling (type I), with the lower conduction edge in CdZnTe₂ and the higher valence edge in CdZnTe₂"}, "standard_errors": {"work_of_separation_J_per_m2": 0.01, "valence_offset_eV": 0.14, "conduction_offset_eV": 0.14, "interface_dipole_eV": 0.09, "shortest_distance_across_A": 0.13}, "definitions": {"valence_offset_eV": "The film's valence edge less the substrate's.", "conduction_offset_eV": "The film's conduction edge less the substrate's.", "work_of_separation_J_per_m2": "The energy to part the interface into two relaxed slabs, with the film still strained.", "shortest_distance_across_A": "The shortest distance between an atom of the substrate and one of the film.", "interface_dipole_eV": "How far joining raises the film's levels against the substrate's, from where a common vacuum level puts them.", "standard_errors": "Rough allowances for tied endings, a field in a slab, charge in r²SCAN's bands or a semimetal's gap on the k-mesh. They aren't statistical, and leave out the method's own error."}, "search": ["the learned potential PET-MAD, with D3's dispersion, relaxed 64 placings of 4 pairs of endings, and has a work of separation of 1.26 J/m² for this one", "CdZnTe₂ ends, before relaxing and in one cell of its face, in CdTe, ZnTe at 2.2 Å", "Si₃N₄ ends, before relaxing and in one cell of its face, in Si, SiN at 0.7 Å, N₄ at 1.2 Å, Si at 1.7 Å (the cut goes through a plane of Si₂, and leaves it partly filled, with Si)", "CdZnTe₂'s indices are on its ordered cell's axes, and its (100) is the (110) face of its parent zincblende"], "other_endings": ["in the same DFT with CdZnTe₂ ending in ZnTe, CdTe at 2.2 Å, which ranks 0.03 J/m² behind: valence offset −1.07 eV, conduction offset +3.54 eV, dipole +0.03 eV and work of separation 1.05 J/m², with a bare ionisation energy of 5.42 eV for CdZnTe₂ and N–Zn nearest across (its joined cell's furthest atom, of Zn, moved 3.40 Å; less sure, for next to no gap in the joined cell, states deep in a bare slab's gap, a rearranged joined cell and the start of a reaction or of mixing)", "in the same DFT with CdZnTe₂ ending in ZnTe, CdTe at 2.2 Å and Si₃N₄ ending in N₂, Si₂N at 0.5 Å, Si at 1.1 Å, Si at 1.7 Å (the cut goes through a plane of N₄, and leaves it partly filled, with N₂), which ranks 0.35 J/m² behind: valence offset −1.32 eV, conduction offset +3.29 eV, dipole +1.64 eV and work of separation 0.74 J/m², with a bare ionisation energy of 5.42 eV for CdZnTe₂, a bare ionisation energy of 8.39 eV for Si₃N₄ and N–Zn nearest across (its joined cell's furthest atom, of Te, moved 1.77 Å; less sure, for a rearranged joined cell and a rearranged bare slab)", "another pair of endings ties with the first, in this ranking or in the potential's alone, so its values could have come first"], "bonding": "shortest distance across 2.17 Å (N–Cd, the film's atom first); contacts within 1.17 times their covalent radii and 0.7 Å of both atoms' shortest: N–Cd 3.5 per nm² at 2.17–2.24 Å, Si–Te 2.4 per nm² at 2.51–2.52 Å", "structure": {"cell_A": [[4.431, 6.381, 0.0], [-8.861, 6.381, 0.0], [0.0, 0.0, 56.0]], "symbols": "Zn Te Cd Te Zn Te Cd Te Zn Te Cd Te Zn Te Cd Te Zn Te Cd Te Zn Te Cd Te Zn Te Cd Te Zn Te Cd Te Zn Te Cd Te Zn Te Cd Te Zn Te Cd Te Zn Te Cd Te Zn Te Cd Te Zn Te Cd Te Zn Te Cd Te Si Si N N N N N Si Si Si Si N N N N N N Si Si Si Si N N N N N Si Si Si Si N N N N N Si Si Si Si N N N N N N Si Si Si Si N N N N N Si Si Si Si N N N N N Si Si Si Si N N N N N N Si Si Si Si N N N N N Si Si Si Si N N N N N Si Si Si Si N N N N N N Si Si Si Si N N N N N Si Si Si Si N N N N N Si Si Si Si N N N N N N Si Si Si Si N N N N N Si Si Si Si N N N N N Si Si Si Si N N N N N N Si Si Si Si N N N N N Si Si", "substrate_atoms": 60, "positions_from_the_learned_potential_A": [[-2.22, 9.16, 8.09], [-4.43, 8.03, 7.3], [-4.43, 6.47, 9.65], [-2.22, 11.1, 9.82], [-2.22, 9.57, 11.97], [-4.43, 8.11, 11.97], [-4.43, 6.38, 14.19], [-2.22, 11.03, 14.19], [-2.22, 9.57, 16.4], [-4.43, 8.11, 16.4], [-4.43, 6.38, 18.62], [-2.22, 11.03, 18.62], [-2.22, 9.57, 20.83], [-4.43, 8.11, 20.83], [-4.34, 6.35, 23.06], [-2.2, 11.15, 22.9], [-2.07, 9.69, 25.08], [-4.44, 8.41, 24.95], [-4.18, 6.61, 26.98], [-6.31, 4.69, 27.28], [-6.65, 9.16, 8.09], [-0.0, 1.64, 7.3], [0.0, 0.09, 9.65], [2.21, 4.72, 9.82], [2.22, 3.19, 11.97], [0.0, 1.73, 11.97], [0.0, 0.0, 14.19], [2.22, 4.65, 14.19], [2.22, 3.19, 16.4], [0.0, 1.73, 16.4], [0.0, 0.0, 18.62], [2.22, 4.65, 18.62], [2.22, 3.19, 20.83], [0.0, 1.73, 20.83], [-0.03, 0.06, 23.16], [2.16, 4.69, 22.99], [2.01, 3.18, 25.22], [0.02, 1.49, 25.55], [-4.39, 12.11, 28.27], [1.92, 5.12, 27.05], [-2.22, 2.78, 8.09], [-0.0, 8.03, 7.3], [0.0, 6.47, 9.65], [-2.22, 4.72, 9.82], [-2.22, 3.19, 11.97], [-0.0, 8.11, 11.97], [0.0, 6.38, 14.19], [-2.22, 4.65, 14.19], [-2.22, 3.19, 16.4], [-0.0, 8.11, 16.4], [0.0, 6.38, 18.62], [-2.22, 4.65, 18.62], [-2.22, 3.19, 20.83], [-0.0, 8.11, 20.83], [-0.04, 6.45, 23.18], [-2.17, 4.58, 23.05], [-2.21, 2.92, 25.24], [-0.06, 8.05, 25.47], [-0.4, 9.15, 28.76], [-1.92, 4.88, 26.95], [-1.32, 5.91, 48.7], [-4.59, 6.24, 48.0], [-4.63, 7.88, 48.51], [-2.86, 5.88, 48.17], [-5.81, 5.28, 48.35], [-4.71, 10.32, 48.16], [-2.12, 9.16, 47.82], [-3.71, 9.02, 47.53], [-0.99, 8.2, 47.02], [-2.69, 5.84, 46.36], [-5.9, 4.26, 47.06], [-0.21, 9.56, 46.34], [-4.34, 6.11, 46.19], [-4.0, 8.75, 45.85], [-1.73, 7.15, 45.85], [-6.55, 7.56, 45.82], [-2.53, 11.1, 45.7], [-3.23, 3.11, 45.38], [-4.92, 7.42, 45.3], [-3.22, 9.82, 44.77], [-1.58, 7.38, 44.16], [-4.37, 10.53, 43.72], [-2.17, 8.94, 43.74], [-3.35, 3.47, 43.65], [-5.03, 7.38, 43.59], [-2.5, 6.22, 43.27], [-2.18, 4.56, 42.99], [0.59, 8.54, 42.63], [-3.83, 6.94, 42.43], [-2.18, 9.34, 42.06], [-2.51, 11.01, 41.79], [-0.6, 8.97, 41.47], [-3.35, 8.25, 41.4], [-6.61, 7.31, 41.31], [-4.37, 5.75, 41.29], [-6.01, 5.76, 40.86], [-3.2, 5.01, 40.27], [-0.45, 8.96, 39.75], [-3.19, 7.89, 39.72], [-2.44, 6.34, 39.47], [-2.06, 9.09, 39.18], [-6.17, 5.51, 39.15], [-3.96, 3.92, 39.15], [-4.28, 10.68, 39.12], [-4.66, 7.93, 38.83], [-0.97, 6.29, 38.57], [-2.66, 10.55, 38.55], [-5.42, 6.6, 38.03], [-3.8, 4.17, 37.44], [-6.58, 7.35, 37.01], [-4.4, 5.72, 36.99], [-1.14, 6.66, 36.89], [-2.81, 10.57, 36.83], [-0.29, 9.41, 36.51], [0.04, 7.75, 36.23], [-1.62, 5.35, 35.87], [-1.62, 10.13, 35.67], [-4.4, 6.15, 35.3], [-4.72, 7.82, 35.03], [-2.82, 5.77, 34.73], [-5.57, 5.06, 34.64], [-4.37, 10.52, 34.57], [-2.14, 8.94, 34.55], [-3.78, 8.97, 34.12], [-0.97, 8.21, 33.5], [-2.67, 5.76, 33.0], [-5.43, 4.69, 32.94], [-0.23, 9.53, 32.65], [-4.31, 5.92, 32.5], [-3.95, 8.72, 32.45], [-1.77, 7.11, 32.45], [-6.57, 7.61, 32.12], [-2.39, 11.08, 31.95], [-3.21, 3.1, 31.67], [-4.88, 7.39, 31.9], [-3.21, 9.73, 31.23], [-1.57, 7.32, 30.74], [-4.34, 10.79, 30.51], [-2.5, 8.67, 30.09], [-3.28, 3.55, 30.04], [-5.05, 7.47, 30.19], [-2.54, 6.22, 29.87], [-2.15, 4.62, 29.45], [-3.61, 7.45, 29.28], [-5.75, 9.1, 48.7], [-0.16, 3.05, 48.0], [-0.2, 4.69, 48.51], [1.57, 2.69, 48.17], [-1.38, 2.09, 48.35], [-0.28, 7.13, 48.16], [2.31, 5.97, 47.82], [0.72, 5.83, 47.53], [3.44, 5.01, 47.02], [1.74, 2.65, 46.36], [-1.47, 1.07, 47.06], [4.22, 6.37, 46.34], [0.09, 2.92, 46.19], [0.43, 5.56, 45.85], [2.7, 3.96, 45.85], [-2.12, 4.37, 45.82], [1.9, 7.9, 45.7], [-7.66, 6.3, 45.38], [-0.49, 4.23, 45.3], [1.21, 6.63, 44.77], [2.85, 4.19, 44.16], [0.06, 7.34, 43.72], [2.26, 5.75, 43.74], [-7.78, 6.66, 43.65], [-0.59, 4.19, 43.59], [1.93, 3.03, 43.27], [-6.61, 7.75, 42.99], [-3.84, 11.73, 42.63], [0.6, 3.75, 42.43], [2.25, 6.15, 42.06], [1.92, 7.82, 41.79], [3.83, 5.78, 41.47], [1.08, 5.06, 41.4], [-2.18, 4.12, 41.31], [0.06, 2.56, 41.29], [-1.58, 2.57, 40.86], [1.23, 1.82, 40.27], [3.98, 5.77, 39.75], [1.24, 4.69, 39.72], [1.99, 3.15, 39.47], [2.37, 5.9, 39.18], [-1.74, 2.32, 39.15], [0.47, 0.73, 39.15], [0.15, 7.49, 39.12], [-0.23, 4.74, 38.83], [-5.4, 9.48, 38.57], [1.77, 7.36, 38.55], [-0.99, 3.41, 38.03], [0.63, 0.98, 37.44], [-2.15, 4.16, 37.01], [0.03, 2.53, 36.99], [-5.57, 9.85, 36.89], [1.62, 7.38, 36.83], [4.14, 6.22, 36.51], [-4.39, 10.94, 36.23], [-6.05, 8.54, 35.87], [2.81, 6.94, 35.67], [0.03, 2.96, 35.3], [-0.29, 4.63, 35.03], [1.61, 2.54, 34.71], [-1.11, 1.84, 34.62], [0.05, 7.33, 34.56], [2.26, 5.74, 34.57], [0.63, 5.77, 34.09], [3.42, 5.02, 33.55], [1.72, 2.58, 32.99], [-0.98, 1.49, 32.91], [4.14, 6.29, 32.63], [0.11, 2.74, 32.42], [0.45, 5.55, 32.4], [2.65, 3.93, 32.51], [-2.1, 4.29, 32.35], [1.99, 7.94, 32.01], [-8.03, 5.85, 31.35], [-0.48, 4.23, 31.8], [1.15, 6.68, 31.19], [2.89, 4.26, 30.84], [-0.01, 7.41, 30.25], [2.03, 5.59, 30.21], [-7.94, 6.84, 29.97], [-0.52, 4.31, 30.03], [2.01, 3.14, 29.88], [-6.72, 7.89, 30.29], [1.04, 4.45, 29.31]], "relaxed_positions_A": [[-2.22, 9.16, 8.09], [-4.43, 8.03, 7.3], [-4.43, 6.47, 9.65], [-2.22, 11.1, 9.82], [-2.22, 9.57, 11.97], [-4.43, 8.11, 11.97], [-4.43, 6.38, 14.19], [-2.22, 11.03, 14.19], [-2.22, 9.57, 16.4], [-4.43, 8.11, 16.4], [-4.43, 6.38, 18.62], [-2.22, 11.03, 18.62], [-2.22, 9.57, 20.83], [-4.43, 8.11, 20.83], [-4.37, 6.46, 23.11], [-2.19, 11.15, 22.94], [-2.03, 9.7, 25.08], [-4.42, 8.36, 25.29], [-4.42, 5.97, 26.62], [-6.48, 4.46, 27.42], [-6.65, 9.16, 8.09], [-0.0, 1.64, 7.3], [0.0, 0.09, 9.65], [2.21, 4.72, 9.82], [2.22, 3.19, 11.97], [0.0, 1.73, 11.97], [0.0, 0.0, 14.19], [2.22, 4.65, 14.19], [2.22, 3.19, 16.4], [0.0, 1.73, 16.4], [0.0, 0.0, 18.62], [2.22, 4.65, 18.62], [2.22, 3.19, 20.83], [0.0, 1.73, 20.83], [-0.02, 0.07, 23.13], [2.22, 4.66, 23.0], [2.02, 3.16, 25.19], [0.04, 1.5, 25.52], [-4.51, 12.3, 28.1], [1.88, 5.17, 26.88], [-2.22, 2.78, 8.09], [-0.0, 8.03, 7.3], [0.0, 6.47, 9.65], [-2.22, 4.72, 9.82], [-2.22, 3.19, 11.97], [0.0, 8.11, 11.97], [0.0, 6.38, 14.19], [-2.22, 4.65, 14.19], [-2.22, 3.19, 16.4], [0.0, 8.11, 16.4], [0.0, 6.38, 18.62], [-2.22, 4.65, 18.62], [-2.22, 3.19, 20.83], [0.0, 8.11, 20.83], [0.02, 6.41, 23.12], [-2.19, 4.65, 23.0], [-2.13, 2.97, 25.09], [0.02, 8.12, 25.43], [0.05, 8.8, 28.32], [-1.86, 4.96, 26.77], [-1.3, 5.93, 48.55], [-4.57, 6.26, 47.85], [-4.61, 7.9, 48.36], [-2.84, 5.89, 48.01], [-5.79, 5.29, 48.2], [-4.69, 10.34, 48.01], [-2.1, 9.17, 47.67], [-3.69, 9.04, 47.38], [-0.97, 8.22, 46.86], [-2.68, 5.86, 46.21], [-5.88, 4.27, 46.91], [-0.19, 9.57, 46.19], [-4.32, 6.12, 46.04], [-3.98, 8.77, 45.7], [-1.71, 7.16, 45.69], [-6.53, 7.57, 45.67], [-2.51, 11.11, 45.55], [-3.21, 3.12, 45.23], [-4.9, 7.43, 45.15], [-3.2, 9.84, 44.62], [-1.56, 7.4, 44.01], [-4.35, 10.55, 43.57], [-2.15, 8.95, 43.59], [-3.33, 3.48, 43.5], [-5.01, 7.39, 43.43], [-2.48, 6.24, 43.12], [-2.16, 4.57, 42.84], [0.61, 8.56, 42.48], [-3.81, 6.96, 42.27], [-2.16, 9.36, 41.91], [-2.49, 11.03, 41.64], [-0.58, 8.99, 41.32], [-3.33, 8.26, 41.25], [-6.59, 7.33, 41.16], [-4.35, 5.77, 41.13], [-5.99, 5.78, 40.71], [-3.18, 5.02, 40.11], [-0.43, 8.97, 39.59], [-3.17, 7.9, 39.57], [-2.42, 6.35, 39.31], [-2.04, 9.1, 39.02], [-6.16, 5.53, 39.0], [-3.94, 3.94, 39.0], [-4.26, 10.7, 38.97], [-4.64, 7.95, 38.68], [-0.95, 6.31, 38.42], [-2.64, 10.57, 38.4], [-5.4, 6.62, 37.88], [-3.78, 4.18, 37.29], [-6.57, 7.37, 36.86], [-4.38, 5.73, 36.84], [-1.12, 6.67, 36.74], [-2.79, 10.58, 36.67], [-0.27, 9.43, 36.36], [0.06, 7.76, 36.08], [-1.6, 5.37, 35.72], [-1.6, 10.15, 35.51], [-4.38, 6.17, 35.15], [-4.7, 7.84, 34.88], [-2.8, 5.79, 34.56], [-5.54, 5.06, 34.47], [-4.36, 10.54, 34.41], [-2.12, 8.97, 34.37], [-3.77, 8.98, 33.97], [-0.95, 8.23, 33.34], [-2.66, 5.78, 32.83], [-5.41, 4.71, 32.77], [-0.23, 9.55, 32.45], [-4.29, 5.94, 32.3], [-3.94, 8.73, 32.29], [-1.74, 7.13, 32.27], [-6.55, 7.66, 31.92], [-2.38, 11.12, 31.79], [-3.19, 3.11, 31.47], [-4.87, 7.4, 31.74], [-3.19, 9.77, 31.11], [-1.49, 7.34, 30.57], [-4.31, 10.8, 30.35], [-2.5, 8.68, 29.98], [-3.25, 3.54, 29.81], [-5.08, 7.46, 29.95], [-2.5, 6.24, 29.63], [-2.1, 4.6, 29.25], [-3.55, 7.5, 29.34], [-5.73, 9.12, 48.55], [-0.14, 3.07, 47.85], [-0.18, 4.71, 48.36], [1.59, 2.7, 48.01], [-1.36, 2.1, 48.2], [-0.26, 7.15, 48.01], [2.33, 5.98, 47.67], [0.74, 5.85, 47.38], [3.46, 5.03, 46.86], [1.75, 2.67, 46.21], [-1.45, 1.08, 46.91], [4.24, 6.38, 46.19], [0.11, 2.93, 46.04], [0.45, 5.58, 45.7], [2.72, 3.97, 45.69], [-2.1, 4.38, 45.67], [1.92, 7.92, 45.55], [-7.64, 6.31, 45.23], [-0.47, 4.24, 45.15], [1.23, 6.65, 44.62], [2.87, 4.21, 44.01], [0.08, 7.36, 43.57], [2.28, 5.76, 43.59], [-7.76, 6.67, 43.5], [-0.58, 4.2, 43.43], [1.95, 3.05, 43.12], [-6.59, 7.76, 42.84], [-3.82, 11.75, 42.48], [0.62, 3.77, 42.27], [2.27, 6.17, 41.91], [1.94, 7.84, 41.64], [3.85, 5.8, 41.32], [1.1, 5.07, 41.25], [-2.16, 4.14, 41.16], [0.08, 2.58, 41.13], [-1.56, 2.58, 40.71], [1.25, 1.83, 40.11], [4.0, 5.78, 39.59], [1.26, 4.71, 39.57], [2.01, 3.16, 39.31], [2.39, 5.91, 39.02], [-1.72, 2.34, 39.0], [0.49, 0.74, 39.0], [0.17, 7.51, 38.97], [-0.21, 4.76, 38.68], [-5.38, 9.5, 38.42], [1.79, 7.38, 38.4], [-0.97, 3.43, 37.88], [0.65, 0.99, 37.29], [-2.13, 4.18, 36.86], [0.05, 2.54, 36.84], [-5.55, 9.86, 36.74], [1.64, 7.39, 36.67], [4.16, 6.24, 36.36], [-4.38, 10.95, 36.08], [-6.03, 8.56, 35.72], [2.83, 6.96, 35.51], [0.05, 2.98, 35.15], [-0.27, 4.65, 34.88], [1.63, 2.55, 34.55], [-1.09, 1.86, 34.46], [0.06, 7.35, 34.39], [2.28, 5.76, 34.41], [0.64, 5.79, 33.94], [3.44, 5.04, 33.4], [1.73, 2.61, 32.83], [-0.97, 1.51, 32.75], [4.15, 6.31, 32.46], [0.12, 2.76, 32.25], [0.46, 5.57, 32.25], [2.68, 3.94, 32.35], [-2.1, 4.34, 32.13], [2.01, 7.97, 31.84], [-8.04, 5.87, 31.18], [-0.46, 4.25, 31.63], [1.2, 6.67, 31.05], [2.92, 4.27, 30.68], [0.05, 7.38, 30.06], [2.08, 5.61, 30.05], [-7.98, 6.88, 29.8], [-0.49, 4.34, 29.86], [2.03, 3.16, 29.7], [-6.76, 7.93, 30.13], [1.07, 4.48, 29.15]], "largest_force_eV_per_A": 0.191}, "notes_on_the_results": {"warnings": ["Alone, the slab of Si₃N₄ has states deep in its gap, as a face that isn't fully reconstructed does. Its bare levels, the dipole and the work may therefore be far from a real surface's, and so may the line-up where the crystals hardly bond.", "The joined cell has rearranged, moving an atom of Cd in CdZnTe₂ by 2.6 Å, and another search could end elsewhere."]}, "run_times": ["structure search with the learned potential PET-MAD and D3 (228 atoms): 898 s on 16 vCPUs (AMD EPYC).", "r²SCAN+rVV10 potentials and edges of a bulk crystal in our DFT code, 2 runs (4 to 28 atoms): 5 to 8 s each on 16 vCPUs (AMD EPYC).", "HSE06 band edges of a bulk crystal in our DFT code, 2 runs (4 to 28 atoms): 8 to 12 s each on 16 vCPUs (AMD EPYC).", "r²SCAN+rVV10 relaxation of a slab in our DFT code, 8 runs (60 to 228 atoms): 44 to 3,829 s each on 16 vCPUs (AMD EPYC).", "r²SCAN+rVV10 single point of a slab in our DFT code, 7 runs (60 to 228 atoms): 60 to 602 s each on 16 vCPUs (AMD EPYC, Intel Xeon)."]}